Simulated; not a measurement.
{"formula": "Fr2PtO2", "space_group": "I4/mmm", "property": "effective masses", "method": {"name": "r²SCAN+rVV10 without spin–orbit coupling or phonons, as the bare bands' conductivity masses, averaged over each edge's carriers at 300 K", "program": "The DFT code and BoltzTraP2 26.3.1"}, "notes": ["A carrier's mass is the harmonic mean over directions.", "The distance to the next band is the least at one k-point, among the states within 0.1 eV of the edge.", "The masses are averaged over magnetic domains.", "Spin–orbit coupling on its heavy atoms can change the masses markedly.", "The moments are held in their order, which a real crystal may have lost at 300 K. Another order, even of nearly the same energy, can halve or double a heavy mass.", "Values are capped at 50 mₑ. A heavier mass is only rough, and the interpolation's noise can make it far too light.", "The remaining notes are on the crystal's structure and ground state.", "Nearly all the compounds of Fr from which the hull is built are copies of like elements' compounds, so a missing competing phase is likelier than usual.", "Without a U, the gap in r²SCAN+rVV10 of a compound with moments on an open d shell can be several times too narrow.", "With spin–orbit coupling a gap in r²SCAN+rVV10 is usually too narrow, so it needn't be nearer the real one than the gap without.", "The magnetic orders were compared without spin–orbit coupling, which is strong on Pt, and can change which is lowest.", "r²SCAN+rVV10 can choose the wrong magnetic order, or give one to a crystal that really has none."], "caution": "Some of these results are doubtful; see the notes after them.", "values": {"electron_mass_mₑ": 41, "electron_masses_by_direction_mₑ": {"in the ab plane": 28, "along c": "over 50"}, "electron_density_of_states_mass_mₑ": 21, "effective_density_of_conduction_states_at_300_K_per_cm3": 2.4e+21, "distance_to_the_next_conduction_band_of_its_spin_eV": 0.0, "hole_mass_mₑ": "over 50", "hole_masses_by_direction_mₑ": {"in the ab plane": "over 50", "along c": "over 50"}, "hole_density_of_states_mass_mₑ": 38, "effective_density_of_valence_states_at_300_K_per_cm3": 5.9e+21, "distance_to_the_next_valence_band_of_its_spin_eV": 0.0}, "structure": {"cell": {"a": 4.505, "c": 14.019}, "sites": [["Fr", "4e", 0, 0, 0.3524], ["Pt", "2a", 0, 0, 0], ["O", "4e", 0, 0, 0.1314]], "relaxed_in": "r²SCAN+rVV10", "starting_structure": "a guess, made by putting other elements into another crystal's structure, with its cell estimated from like compounds, by learned potentials and a fit to DFT's volumes"}, "ground_state": {"method": "r²SCAN+rVV10", "program": "dft", "energy_above_hull_meV_per_atom": 0, "magnetic_order": "antiferromagnetic"}, "notes_on_the_results": {"notes": ["Electrons: 27.9 mₑ in the ab plane and 400 along c, with a harmonic mean of 40.5. Their density-of-states mass, with all bands and valleys, is 21.0 mₑ. At the edge's own wavevector, the next band of its spin lies 0.09 eV higher. Among the states within 0.1 eV of the edge, that vertical distance falls to zero.", "Holes: 120 mₑ in the ab plane and 250 along c, with a harmonic mean of 150. Their density-of-states mass, with all bands and valleys, is 38.2 mₑ. At the edge's own wavevector, the next band of its spin lies 0.03 eV lower. Among the states within 0.1 eV of the edge, that vertical distance falls to zero.", "The gap of these bands, 1.59 eV, is well under HSE06's, 2.92, so their edges may be other states than the real ones, or have other shapes.", "The magnetic cell is twice as large as the crystal's primitive cell. That folds the bands, so the next band can be the same one, brought from another wavevector."], "on_the_method": {"known_error": "We have no test on magnets or on bands as narrow as its electrons' and holes', whose masses depend strongly on the functional, and whose real carriers often hop as small polarons."}}, "run_times": {"this_property": ["r²SCAN+rVV10 single point with band energies, 5 runs (10 atoms, 144 k-points, spin-polarised): from 38 s (bands at 1 k-point) to 1.9 min (bands at 320 k-points) on 16 vCPUs (Intel Xeon), summing to 5.2 min.", "BoltzTraP2, band interpolation and Boltzmann transport (10 atoms, 8 bands, 58 irreducible k-points): 4 s on 4 vCPUs (AMD EPYC).", "Together these used 84 vCPU-minutes."]}}